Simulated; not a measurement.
{"formula": "LaBiRu2O7", "space_group": "Imma", "property": "infrared spectrum", "method": {"name": "PBEsol+U (U = 3.5 eV on Ru), from the harmonic vibrations at Γ and the Born charges", "program": "dft", "known_error": "In our tests of r²SCAN on 200 measured infrared and Raman lines of 41 crystals, half of the frequencies were within 1.6% and nine in ten within 7%, soft ones worst, but no intensity was compared with a measurement; none of those tests was on a magnet or was in PBEsol+U."}, "notes": ["By symmetry, the optical modes are 6Ag + 3B1g + 6B2g + 6B3g, seen in Raman spectra alone; 13B1u + 11B2u + 11B3u, seen in infrared spectra alone; and 7Au, seen in neither.", "Only a few kinds of bond are examined in naming a mode's motion, so it may also stretch others.", "The lines are at their harmonic, transverse frequencies, and a negative one is imaginary. Stability away from Γ wasn't calculated. Intensities are areas, averaged over directions and for a mole of the formula as it's written. A relative one has the largest as 100, and is null where symmetry forbids the line. Brackets give the direction of the field that is absorbed. Only the main shares of the kinetic energy are given.", "HSE06, or a U, can also open a gap in a crystal that is really a metal, and an insulator's response then doesn't apply to it.", "The remaining notes are on the crystal's structure and ground state.", "Without a U, r²SCAN can turn an insulating oxide or halide with moments into a metal.", "The magnetic orders were compared without spin–orbit coupling, which is strong on Ru, and can change which is lowest.", "r²SCAN can give a metal moments that are too large, or that the real one lacks, and can choose the wrong order."], "caution": "Some of these results are doubtful; see the notes after them.", "structure": {"cell": {"a": 7.311, "b": 7.422, "c": 10.391}, "sites": [["La", "4a", 0, 0, 0], ["Bi", "4c", 0.25, 0.25, 0.25], ["Ru", "4b", 0, 0, 0.5], ["Ru", "4d", 0.25, 0.25, 0.75], ["O", "4e", 0, 0.25, 0.127], ["O", "4e", 0, 0.25, 0.4245], ["O", "4e", 0, 0.25, 0.832], ["O", "16j", 0.1985, 0.0457, 0.6278]], "relaxed_in": "r²SCAN", "starting_structure": "a guess, made by putting other elements into another crystal's structure, and relaxing or resizing it with learned potentials"}, "values": {"infrared_active_lines": 35, "strongest_line_cm-1": null, "as_calculated_for_the_unstable_structure": {"strongest_line_cm-1": 508, "its_intensity_km_per_mol": 1987, "total_intensity_km_per_mol": 13453, "highest_polar_longitudinal_frequency_cm-1": 625, "lines": [{"frequency_cm-1": -42, "symmetry": "B3u (∥ a)", "relative_intensity": 3, "raman_active": false, "kinetic_energy": "Bi 81%"}, {"frequency_cm-1": 9, "symmetry": "B2u (∥ b)", "relative_intensity": 7, "raman_active": false, "kinetic_energy": "Bi 50%, La 27%"}, {"frequency_cm-1": 25, "symmetry": "Au", "relative_intensity": null, "raman_active": false, "kinetic_energy": "Bi 82%, La 18%"}, {"frequency_cm-1": 74, "symmetry": "B1u (∥ c)", "relative_intensity": 4, "raman_active": false, "kinetic_energy": "Bi 66%, Ru 19%"}, {"frequency_cm-1": 82, "symmetry": "Au", "relative_intensity": null, "raman_active": false, "kinetic_energy": "La 72%"}, {"frequency_cm-1": 89, "symmetry": "B2u (∥ b)", "relative_intensity": 10, "raman_active": false, "kinetic_energy": "La 61%, Ru 25%"}, {"frequency_cm-1": 99, "symmetry": "B1u (∥ c)", "relative_intensity": 4, "raman_active": false, "kinetic_energy": "La 32%, Ru 30%, Bi 23%"}, {"frequency_cm-1": 99, "symmetry": "B3u (∥ a)", "relative_intensity": 2, "raman_active": false, "kinetic_energy": "Bi 54%, Ru 26%, O 15%"}, {"frequency_cm-1": 114, "symmetry": "B3u (∥ a)", "relative_intensity": 11, "raman_active": false, "kinetic_energy": "La 59%, Bi 20%"}, {"frequency_cm-1": 119, "symmetry": "B2u (∥ b)", "relative_intensity": 2, "raman_active": false, "kinetic_energy": "La 72%"}, {"frequency_cm-1": 130, "symmetry": "B1u (∥ c)", "relative_intensity": 4, "raman_active": false, "kinetic_energy": "La 53%, Bi 32%"}, {"frequency_cm-1": 145, "symmetry": "B1g", "relative_intensity": null, "raman_active": true, "kinetic_energy": "O 100%"}, {"frequency_cm-1": 164, "symmetry": "B3u (∥ a)", "relative_intensity": 0, "raman_active": false, "kinetic_energy": "Ru 70%, O 27%"}, {"frequency_cm-1": 179, "symmetry": "Au", "relative_intensity": null, "raman_active": false, "kinetic_energy": "Ru 74%, O 26%"}, {"frequency_cm-1": 193, "symmetry": "B2u (∥ b)", "relative_intensity": 0, "raman_active": false, "kinetic_energy": "Ru 88%"}, {"frequency_cm-1": 224, "symmetry": "B3u (∥ a)", "relative_intensity": 2, "raman_active": false, "kinetic_energy": "Ru 50%, O 48%"}, {"frequency_cm-1": 226, "symmetry": "B1u (∥ c)", "relative_intensity": 0, "raman_active": false, "kinetic_energy": "Ru 64%, O 28%"}, {"frequency_cm-1": 231, "symmetry": "Au", "relative_intensity": null, "raman_active": false, "kinetic_energy": "Ru 62%, O 26%"}, {"frequency_cm-1": 234, "symmetry": "B2g", "relative_intensity": null, "raman_active": true, "kinetic_energy": "O 100%"}, {"frequency_cm-1": 238, "symmetry": "B2u (∥ b)", "relative_intensity": 1, "raman_active": false, "kinetic_energy": "Ru 65%, O 32%"}, {"frequency_cm-1": 241, "symmetry": "B1u (∥ c)", "relative_intensity": 2, "raman_active": false, "kinetic_energy": "Ru 38%, La 30%, Bi 18%"}, {"frequency_cm-1": 244, "symmetry": "B1u (∥ c)", "relative_intensity": 1, "raman_active": false, "kinetic_energy": "Ru 58%, O 24%"}, {"frequency_cm-1": 251, "symmetry": "B3u (∥ a)", "relative_intensity": 31, "raman_active": false, "kinetic_energy": "O 72%, Ru 21%"}, {"frequency_cm-1": 254, "symmetry": "B3g", "relative_intensity": null, "raman_active": true, "kinetic_energy": "O 100%"}, {"frequency_cm-1": 264, "symmetry": "B3u (∥ a)", "relative_intensity": 26, "raman_active": false, "kinetic_energy": "O 64%, Ru 27%"}, {"frequency_cm-1": 278, "symmetry": "B1u (∥ c)", "relative_intensity": 0, "raman_active": false, "kinetic_energy": "Ru 51%, La 24%, Bi 17%"}, {"frequency_cm-1": 288, "symmetry": "Au", "relative_intensity": null, "raman_active": false, "kinetic_energy": "O 78%, Ru 20%"}, {"frequency_cm-1": 295, "symmetry": "B1g", "relative_intensity": null, "raman_active": true, "kinetic_energy": "O 100%"}, {"frequency_cm-1": 299, "symmetry": "B2u (∥ b)", "relative_intensity": 0, "raman_active": false, "kinetic_energy": "O 89%"}, {"frequency_cm-1": 305, "symmetry": "B2g", "relative_intensity": null, "raman_active": true, "kinetic_energy": "O 100%"}, {"frequency_cm-1": 312, "symmetry": "B3g", "relative_intensity": null, "raman_active": true, "kinetic_energy": "O 100%"}, {"frequency_cm-1": 320, "symmetry": "Ag", "relative_intensity": null, "raman_active": true, "kinetic_energy": "O 100%"}, {"frequency_cm-1": 328, "symmetry": "B2u (∥ b)", "relative_intensity": 36, "raman_active": false, "kinetic_energy": "O 69%, Ru 30%"}, {"frequency_cm-1": 330, "symmetry": "B3u (∥ a)", "relative_intensity": 23, "raman_active": false, "kinetic_energy": "O 75%, Ru 25%"}, {"frequency_cm-1": 340, "symmetry": "B1u (∥ c)", "relative_intensity": 22, "raman_active": false, "kinetic_energy": "O 76%, Ru 23%"}, {"frequency_cm-1": 346, "symmetry": "B1u (∥ c)", "relative_intensity": 39, "raman_active": false, "kinetic_energy": "O 84%"}, {"frequency_cm-1": 353, "symmetry": "Ag", "relative_intensity": null, "raman_active": true, "kinetic_energy": "O 100%"}, {"frequency_cm-1": 388, "symmetry": "B2g", "relative_intensity": null, "raman_active": true, "kinetic_energy": "O 100%"}, {"frequency_cm-1": 395, "symmetry": "B3g", "relative_intensity": null, "raman_active": true, "kinetic_energy": "O 100%"}, {"frequency_cm-1": 404, "symmetry": "Ag", "relative_intensity": null, "raman_active": true, "kinetic_energy": "O 100%"}, {"frequency_cm-1": 404, "symmetry": "B2u (∥ b)", "relative_intensity": 46, "raman_active": false, "kinetic_energy": "O 85%"}, {"frequency_cm-1": 432, "symmetry": "B3u (∥ a)", "relative_intensity": 29, "raman_active": false, "kinetic_energy": "O 84%, Ru 16%"}, {"frequency_cm-1": 439, "symmetry": "B2u (∥ b)", "relative_intensity": 38, "raman_active": false, "kinetic_energy": "O 82%, Ru 17%"}, {"frequency_cm-1": 444, "symmetry": "Au", "relative_intensity": null, "raman_active": false, "kinetic_energy": "O 71%, Ru 28%", "motion": "stretches Ru–O"}, {"frequency_cm-1": 449, "symmetry": "B1u (∥ c)", "relative_intensity": 0, "raman_active": false, "kinetic_energy": "O 85%, Ru 15%"}, {"frequency_cm-1": 454, "symmetry": "B1u (∥ c)", "relative_intensity": 32, "raman_active": false, "kinetic_energy": "O 78%, Ru 21%"}, {"frequency_cm-1": 455, "symmetry": "B1g", "relative_intensity": null, "raman_active": true, "kinetic_energy": "O 100%", "motion": "stretches Ru–O"}, {"frequency_cm-1": 464, "symmetry": "B1u (∥ c)", "relative_intensity": 5, "raman_active": false, "kinetic_energy": "O 73%, Ru 27%", "motion": "stretches Ru–O"}, {"frequency_cm-1": 474, "symmetry": "Ag", "relative_intensity": null, "raman_active": true, "kinetic_energy": "O 100%"}, {"frequency_cm-1": 501, "symmetry": "B2g", "relative_intensity": null, "raman_active": true, "kinetic_energy": "O 100%", "motion": "stretches Ru–O"}, {"frequency_cm-1": 508, "symmetry": "B3u (∥ a)", "relative_intensity": 100, "raman_active": false, "kinetic_energy": "O 88%", "motion": "stretches Ru–O"}, {"frequency_cm-1": 514, "symmetry": "B2g", "relative_intensity": null, "raman_active": true, "kinetic_energy": "O 100%"}, {"frequency_cm-1": 520, "symmetry": "B2u (∥ b)", "relative_intensity": 92, "raman_active": false, "kinetic_energy": "O 88%", "motion": "stretches Ru–O"}, {"frequency_cm-1": 526, "symmetry": "B1u (∥ c)", "relative_intensity": 99, "raman_active": false, "kinetic_energy": "O 87%", "motion": "stretches Ru–O"}, {"frequency_cm-1": 527, "symmetry": "Ag", "relative_intensity": null, "raman_active": true, "kinetic_energy": "O 100%"}, {"frequency_cm-1": 531, "symmetry": "B3g", "relative_intensity": null, "raman_active": true, "kinetic_energy": "O 100%"}, {"frequency_cm-1": 542, "symmetry": "B3g", "relative_intensity": null, "raman_active": true, "kinetic_energy": "O 100%", "motion": "stretches Ru–O"}, {"frequency_cm-1": 555, "symmetry": "B2u (∥ b)", "relative_intensity": 0, "raman_active": false, "kinetic_energy": "O 97%", "motion": "stretches Ru–O"}, {"frequency_cm-1": 560, "symmetry": "B3u (∥ a)", "relative_intensity": 5, "raman_active": false, "kinetic_energy": "O 95%", "motion": "stretches Ru–O"}, {"frequency_cm-1": 568, "symmetry": "Au", "relative_intensity": null, "raman_active": false, "kinetic_energy": "O 96%", "motion": "stretches Ru–O"}, {"frequency_cm-1": 663, "symmetry": "B3g", "relative_intensity": null, "raman_active": true, "kinetic_energy": "O 100%", "motion": "stretches Ru–O"}, {"frequency_cm-1": 664, "symmetry": "B2g", "relative_intensity": null, "raman_active": true, "kinetic_energy": "O 100%", "motion": "stretches Ru–O"}, {"frequency_cm-1": 670, "symmetry": "Ag", "relative_intensity": null, "raman_active": true, "kinetic_energy": "O 100%", "motion": "stretches Ru–O"}]}}, "ground_state": {"method": "r²SCAN", "program": "dft", "energy_above_hull_meV_per_atom": 15, "magnetic_order": "ferrimagnetic", "kind_of_order_is_decided_in_this_method": false}, "notes_on_the_results": {"notes": ["In r²SCAN the gap is under 0.3 eV, so the crystal was relaxed again in PBEsol+U, with a U of 3.5 eV on Ru. These results are for that crystal, and the structure that is given is the one from which it began. The new cell is 0.9% smaller, and its gap on the k-mesh is 0.52 eV.", "The second strongest line, at 526 cm⁻¹, is 99% as strong as the strongest, so a small error could make them change places. No line or strength counts as a value, since the structure is unstable.", "The Born charges, as means over directions and each element's atoms, are 4.19 for La, 4.98 for Bi, 5.13 for Ru and −2.77 for O. A line's dipole needn't follow from the mean Born charges, since their principal values run from 3.36 to 6.56 for Ru and from −4.22 to −1.69 for O.", "An imaginary frequency means that in PBEsol+U the crystal would distort along that vibration. Moving the atoms along the vibration at 42i cm⁻¹ would lower the space group to Ima2.", "The crystal has no gap in r²SCAN, and a separate run found one of 0.79 eV in HSE06. Spin–orbit coupling, which is left out, may narrow or close this gap. In our tests on 266 insulators with bismuth, it took 0.45 eV off the gap in the median, and up to 1.7."]}, "run_times": {"this_property": ["PBEsol+U single point, 9 runs (22 atoms, spin-polarised): from 17 s (3×3×3 k-mesh, light settings) to 54 s (5×5×5 k-mesh) on 4 vCPUs (Intel Xeon), summing to 5.3 min.", "PBEsol+U single point (22 atoms, 192 k-points, spin-polarised): 24 s on 16 vCPUs (Intel Xeon).", "PBEsol+U search for the lowest filling of the orbitals, 2 runs (22 atoms, 2×2×2 k-mesh, spin-polarised, light settings): 17 s to 6.1 min each on 4 vCPUs (Intel Xeon).", "PBEsol+U relaxation (22 atoms, 4×4×4 k-mesh, spin-polarised, 5 steps): 25 s on 16 vCPUs (Intel Xeon).", "PBEsol+U single point with band energies, 2 runs (22 atoms, 5×5×5 k-mesh, spin-polarised): 16 s (bands at 50 k-points) and 17 s (bands at 98 k-points) on 16 vCPUs (AMD EPYC).", "PBEsol+U DFPT Γ-point phonons, permittivity and Born charges with their ground state (22 atoms, 5×5×5 k-mesh, 10×10×10 k-mesh for the field's response in a reduced basis, spin-polarised): 27 min on 32 vCPUs (Intel Xeon).", "Together these used 16 vCPU-hours."]}}